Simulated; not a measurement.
{"property": "segregation of a dopant, solute or vacancy to a planar fault", "host": "AlN", "host_structure": "wurtzite", "fault": "inversion domain boundary of the type IDB* on (1 0 -1 0)", "guest": "interstitial He, neutral", "series": ["Interstitials at the inversion domain boundary of the type IDB* on (1 0 -1 0) in wurtzite AlN"], "definition": "A segregation energy is that of the cell with the guest at a site, less that with it at the reference, 8.1 Å from the fault's middle. A negative one means that the fault binds the guest. The two elements change places across the boundary, and one side is shifted by c/2, so that as built no like atoms bond. The record is for this charge alone, which needn't be the stable one.", "method": "r²SCAN, with plane waves and PAW, in a fixed periodic cell of 336 sites, in which the faults lie 19 Å apart and the guest 9.3 Å from its images. The learned potential PET-MAD, which knows no charge, relaxed 40 starts, in the empty spheres and bonds near the fault and far from it. r²SCAN relaxed every atom from 8 starts, among them the potential's lowest forms, shaken and without symmetry. The plane waves faded out smoothly about a cutoff of 510 eV, with Gaussian smearing of 0.01 eV, and energies are taken to zero width. The k-mesh was 2×2×1, shifted off Γ. The DFT code's search for lower electronic states ran on each final structure, and included magnetic ones. HSE06 and PBEsol repeated the main sites as single points on r²SCAN's structures, at 480 and 480 eV. The structures were scaled by 1.002 for PBEsol, which brings the pure host to that functional's own volume. There is no spin–orbit coupling, and no vibration or temperature. Neighbours are listed out to 2.30 Å, or to 1.22 times the nearest one's distance if that is more.", "known_errors": "No segregation energy has been checked against a measurement. Wider or longer cells moved ten guests' energies by 0.003 eV (3%) on average, and at most by 0.019. A search with about three times the starts, and harder shakes, changed one of 32 cases drawn at random by over 0.01 eV: an interstitial H, by 0.08. None of those guests had a lone pair.", "segregation_energy_on_the_lowest_site_found_in_the_fault's_own_layers_eV": {"r2SCAN": -0.305, "HSE06": -0.302, "PBEsol": -0.291}, "agreement": "The methods agree on the sign. They span 0.014, or 5% of their mean size.", "sites": [{"height_ang": 0.0, "segregation_energy_eV": {"r2SCAN": -0.305, "HSE06": -0.302, "PBEsol": -0.291}, "r2SCAN": {"neighbours_ang": "2 Al at 2.051, 2 N at 2.126, 4 N at 2.341, 4 Al at 2.432", "bader_charge_e": -0.1, "gap_on_a_mesh_that_misses_the_band_edges_eV": 5.61}}, {"height_ang": 0.0, "segregation_energy_eV": {"r2SCAN": 0.233}, "r2SCAN": {"neighbours_ang": "4 Al at 2.069, 4 N at 2.112, 2 N at 2.339, 2 Al at 2.419", "bader_charge_e": -0.11, "gap_on_a_mesh_that_misses_the_band_edges_eV": 5.6}}, {"height_ang": 2.72, "segregation_energy_eV": {"r2SCAN": 0.015}, "r2SCAN": {"neighbours_ang": "1 Al at 1.985, 2 Al at 1.998, 3 N at 2.141, 1 N at 2.253, 2 N at 2.261", "bader_charge_e": -0.11, "gap_on_a_mesh_that_misses_the_band_edges_eV": 5.61}}, {"height_ang": 8.09, "role": "the reference", "stands_at_eV": 0.0, "r2SCAN": {"neighbours_ang": "3 Al at 1.994, 3 N at 2.143, 3 N at 2.268", "bader_charge_e": -0.11, "gap_on_a_mesh_that_misses_the_band_edges_eV": 5.61}}], "relaxation_volume_at_the_reference_from_the_cell's_pressure_r2SCAN_ang3": 3.2, "clean_fault_r2SCAN": {"energy_mJ_per_m2": 245, "expansion_along_the_normal_ang": 0.029, "volume_for_each_site_ang3": 10.42}, "perfect_crystal_r2SCAN": {"space_group": "P6_3mc (186)", "unstrained_cell_to_which_the_indices_refer": {"a_ang": 3.107, "b_ang": 3.107, "c_ang": 4.979, "alpha": 90.0, "beta": 90.0, "gamma": 120.0}, "bulk_modulus_at_fixed_shape_and_sites_GPa": 211, "unstrained_gap_eV": 4.91}, "structures_r2SCAN": {"about": "The atoms are those nearest the guest, in Å from it, with z along the fault's normal.", "cell_ang": [[9.321, 0.0, 0.0], [0.0, 9.958, 0.0], [0.0, 0.0, 37.73]], "at_a_height_of_0.0_ang": ["He 0.000 0.000 0.000", "Al 0.000 -0.900 1.843", "Al 0.000 0.900 -1.844", "N 0.000 -1.019 -1.866", "N 0.000 1.019 1.866", "N -1.549 -1.485 0.936", "N -1.549 1.485 -0.936", "N 1.549 -1.485 0.936", "N 1.549 1.485 -0.936", "Al -1.555 -1.602 -0.964", "Al -1.555 1.602 0.964", "Al 1.555 -1.602 -0.964", "Al 1.555 1.602 0.964"], "at_the_reference": ["He 0.000 0.000 0.000", "Al -1.583 -0.790 -0.917", "Al 1.583 -0.790 -0.917", "Al 0.000 -0.791 1.832", "N -1.572 1.136 -0.910", "N 1.573 1.136 -0.910", "N 0.000 1.136 1.819", "N -1.563 -1.371 0.902", "N 1.563 -1.371 0.902", "N 0.000 -1.371 -1.809", "Al -1.563 1.727 0.903", "Al 1.563 1.727 0.903", "Al 0.000 1.727 -1.808"]}, "run_times": ["r²SCAN relaxation of the perfect crystal, in the DFT code (4 atoms): 10 s on 8 vCPUs (AMD EPYC).", "a search of a boundary's structures on the learned potential PET-MAD (56 atoms): 50 s on 16 vCPUs (AMD EPYC).", "r²SCAN relaxation of a fault, with single points of it and of the perfect crystal, in the DFT code (56 atoms): 285 s on 16 vCPUs (AMD EPYC).", "a search of a guest's sites and forms on the learned potential PET-MAD (336 atoms): 507 s on 16 vCPUs (AMD EPYC).", "r²SCAN runs of the wide cell without a guest, in the DFT code, 2 runs (336 atoms): 27 to 100 s each on 16 vCPUs (AMD EPYC).", "r²SCAN relaxation and single point of a guest at one site, in the DFT code, 8 runs (337 atoms): 268 to 714 s each on 16 vCPUs (AMD EPYC, Intel Xeon).", "HSE06 single points on r²SCAN's structures, in the DFT code (337 atoms): 2,139 s on 32 vCPUs (AMD EPYC 9755).", "PBEsol search for the perfect crystal's volume, in the DFT code (4 atoms): 4 s on 8 vCPUs (AMD EPYC).", "PBEsol single points on r²SCAN's structures, in the DFT code, 2 runs (337 atoms): 128 to 320 s each on 16 vCPUs (AMD EPYC 9755, Intel Xeon 6975P-C)."]}